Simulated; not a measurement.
{"property": "ideal shear strength", "host": "CdTe", "host_structure": "zinc-blende", "load": "shear on (1 1 0) along [1 -1 0]", "series": ["Ideal strengths of zinc-blende CdTe", "The ideal strength of zinc-blende crystals in shear on (1 1 0) along [1 -1 0]"], "definition": "The crystal's (1 1 0) planes, whose normal is z, are sheared evenly towards [1 -1 0], which is x, with its atoms and the other five stresses relaxed. The ideal strength is the first peak of the true stress against the engineering strain, along a path that keeps the cell's periodicity and the symmetry that the load leaves. It is an upper bound for a crystal with no defects, and real ones usually fail far below it.", "method": "r²SCAN, PBEsol and RPBE each relaxed the crystal and followed its own path, in VASP 6.6.1 (a patched build), in a cell of 2 atoms with 3,456 k-points and Gaussian smearing of 0.1 eV. All values are from plane waves to 600 eV and the PAW datasets Cd_GW and Te (but Te_GW in HSE06). Stresses were corrected for the basis's Pulay stress. An optimiser of ours relaxed whatever the load's symmetry leaves free, until what was left should change the stress by about 1% or 0.02 GPa, though a point, even the peak, can be some 6% high where the crystal is about to give way. The highest point was then nudged, within that symmetry, and relaxed again more tightly. A fall of under 2% or 0.03 GPa isn't counted as a peak. The peak is the highest calculated point, so its strain can be off by half a step, and its stress can be about 2% low. HSE06 is a single point at r²SCAN's peak, on 108 k-points. Its stress is the slope of its energy along that path, with r²SCAN's change to the finer mesh added, so it only estimates its own peak. The runs had no spin, and at the highest stress a start from parallel moments found no lower state. r²SCAN's path was tested near its highest stress, and further back if it was unstable there. The test took the phonons by finite displacements (Phonopy), at the 16 wavevectors of a supercell of 32 atoms with 32 k-points, and long waves in every direction from the elastic constants under that stress. It misses instabilities at other wavevectors, and any that has healed by that strain. Wavevectors are in the conventional cell's reciprocal vectors. Gaps are those on the k-mesh. There is no spin–orbit coupling, zero-point motion or temperature.", "known_errors": "On the cases calculated so far, the main method missed its check against published measurements, most of them taken from abstracts or at second hand: a crystal's lowest limit in shear differed from the stress at an indenter's first pop-in by 38% (1.9 GPa) at the median of 22 crystals, and was the higher in 12, and the order was right in 83% of the pairs whose measurements differ by over 30%. In a sample of cases, a finer k-mesh with less smearing moved most peaks by under 1%, but several metals' by up to 7%. Where a curve pauses, the mesh can also decide whether that pause counts as the first peak, and so change the value severalfold. Single points in a second code, our DFT code, on the same structures gave most peak stresses within 2%, and all over 1 GPa within 6%. Where PBEsol's peak was estimated in the same way as HSE06's, as a test, it missed that functional's own by 1% at the median, but by over 10% in a few cases.", "doubts": ["Some of these results are doubtful; see the notes after them."], "peak_stress_GPa": {"r2SCAN": 3.44, "PBEsol": 2.62, "RPBE": 3.14, "HSE06": 3.63}, "agreement": "The methods span 1.01 GPa, or 31% of their mean size.", "strain_at_the_peak_percent": {"r2SCAN": 59.5, "PBEsol": 56.0, "RPBE": 56.0}, "how_the_path_ends": {"r2SCAN, PBEsol and RPBE": "The stress passes through a smooth peak."}, "earlier_instability": "In r²SCAN the path becomes unstable at about 45.9% strain and 2.76 GPa, which is 80% of its highest stress, by a soft phonon at q = (0, 0, 1). Beyond that the crystal would leave this path. It may fail there, or turn into a less symmetric form that carries more, which wasn't followed.", "peak_stress_over_modulus_under_this_load_r2SCAN": 0.405, "unstrained_crystal": {"space_group": "F-43m (216)", "conventional_cell_to_which_the_indices_refer": {"r2SCAN": {"a_ang": 6.554}, "PBEsol": {"a_ang": 6.489}, "RPBE": {"a_ang": 6.717}}, "modulus_under_this_load_from_the_elastic_constants_r2SCAN_GPa": 8.5, "the_same_from_a_parabola_through_the_path's_first_three_points_r2SCAN_GPa": 8.6, "structure_r2SCAN": {"cell_ang": [[-2.317, -3.277, 2.317], [2.317, -3.277, 2.317], [0.0, 0.0, 4.634]], "atoms_ang": ["Cd 0.000 0.000 0.000", "Te 0.000 -1.638 2.317"]}}, "path_r2SCAN": {"columns": ["strain_percent", "stress_GPa", "energy_meV_per_atom", "volume_change_percent", "strain_along_z_percent", "the_Cd–Te_bond_that_stretches_most_ang", "gap_eV"], "rows": ["0.0 | 0.0 | 0.0 | 0.0 | 0.0 | 2.838 | 1.16", "1.4 | 0.12 | 0.2 | 0.0 | 0.0 | 2.838 | 1.14", "3.5 | 0.3 | 1.1 | 0.0 | -0.1 | 2.838 | 1.1", "7.0 | 0.58 | 4.5 | -0.1 | -0.3 | 2.838 | 1.04", "10.5 | 0.85 | 10.1 | -0.3 | -0.7 | 2.839 | 0.98", "14.0 | 1.08 | 17.7 | -0.6 | -1.3 | 2.84 | 0.92", "17.5 | 1.3 | 27.2 | -1.0 | -2.0 | 2.842 | 0.87", "21.0 | 1.47 | 38.4 | -1.6 | -2.9 | 2.844 | 0.81", "24.5 | 1.63 | 51.1 | -2.2 | -3.9 | 2.847 | 0.76", "28.0 | 1.78 | 65.2 | -3.0 | -5.0 | 2.85 | 0.71", "31.5 | 1.91 | 80.7 | -3.9 | -6.2 | 2.854 | 0.65", "35.0 | 2.06 | 97.3 | -5.0 | -7.5 | 2.859 | 0.58", "38.5 | 2.24 | 115.8 | -6.1 | -8.6 | 2.865 | 0.49", "42.0 | 2.46 | 136.3 | -7.3 | -9.7 | 2.873 | 0.37", "45.5 | 2.73 | 159.4 | -8.5 | -10.6 | 2.882 | 0.13", "49.0 | 2.99 | 185.4 | -9.8 | -11.4 | 2.893 | 0.0", "52.5 | 3.22 | 214.1 | -11.0 | -12.0 | 2.908 | 0.0", "56.0 | 3.39 | 245.0 | -12.2 | -12.4 | 2.926 | 0.0", "59.5 | 3.44 | 277.9 | -13.4 | -12.5 | 2.948 | 0.0", "61.3 | 3.4 | 294.8 | -13.9 | -12.3 | 2.959 | 0.0", "63.0 | 3.27 | 311.4 | -14.3 | -12.0 | 2.971 | 0.0"]}, "tests_of_stability_r2SCAN": {"columns": ["strain_percent", "lowest_phonon", "stiffness_of_the_softest_long_wave_GPa"], "rows": ["35.0 | 0.62 THz at q = (1, 0, 0) | 3.2", "45.5 | 0.16 THz at q = (0, 0, 1) | 3.9", "49.0 | 0.44i THz at q = (0, 0, 1) | 0.8", "56.0 | 1.15i THz at q = (0, 0, 1) | -10.6"]}, "path_PBEsol_strain_percent_and_stress_GPa": "0.0 0.0; 1.4 0.12; 3.5 0.3; 7.0 0.59; 10.5 0.86; 14.0 1.1; 17.5 1.32; 21.0 1.5; 24.5 1.65; 28.0 1.78; 31.5 1.89; 35.0 2.0; 38.5 2.12; 42.0 2.26; 45.5 2.39; 49.0 2.46; 52.5 2.54; 56.0 2.62; 59.5 2.58; 63.0 2.22", "path_RPBE_strain_percent_and_stress_GPa": "0.0 0.0; 1.4 0.11; 3.5 0.28; 7.0 0.56; 10.5 0.82; 14.0 1.07; 17.5 1.3; 21.0 1.51; 24.5 1.7; 28.0 1.88; 31.5 2.03; 35.0 2.19; 38.5 2.36; 42.0 2.54; 45.5 2.73; 49.0 2.93; 52.5 3.08; 56.0 3.14; 59.5 3.05", "at_the_highest_stress_r2SCAN": {"space_group": "C2 (5)", "stresses_xx_yy_zz_yz_xz_xy_GPa_tension_positive": [0.02, -0.02, -0.02, 0.0, 3.44, 0.0], "bonds_in_the_cell_with_their_lengths_unstrained_and_here_ang": ["2 Cd–Te: 2.84 to 2.95", "2 Cd–Te: 2.84 to 2.91"], "structure": {"cell_ang": [[-0.656, -3.694, 2.028], [3.413, -3.694, 2.028], [2.757, 0.0, 4.056]], "atoms_ang": ["Cd 0.000 -0.143 0.000", "Te 1.379 -1.705 2.028"]}}, "gaps_there_on_HSE06's_mesh_eV": {"HSE06": 0.0, "r2SCAN": 0.0}, "notes_on_the_results": {"doubts": ["HSE06's estimate is rough, since on its coarser k-mesh the same estimate of r²SCAN's own stress is 16% off."]}, "run_times": ["r²SCAN relaxation of the crystal, in VASP (2 atoms): 207 s on 16 vCPUs (AMD EPYC).", "r²SCAN relaxations along the path, in VASP, 4 runs (2 atoms): 1,267 to 1,564 s each on 16 vCPUs (AMD EPYC).", "r²SCAN single point at the peak, and a trial of moments, in VASP (2 atoms): 576 s on 16 vCPUs (Intel Xeon).", "HSE06 single point at the peak, in VASP (2 atoms): 437 s on 32 vCPUs (AMD EPYC).", "r²SCAN single point at the peak, in VASP (2 atoms): 18 s on 16 vCPUs (AMD EPYC).", "r²SCAN phonons and stiffness of the unstrained crystal, in VASP (32 atoms): 2,375 s on 32 vCPUs (AMD EPYC).", "r²SCAN phonons and stiffness of the strained crystal, in VASP, 4 runs (32 atoms): 4,241 to 7,412 s each on 32 vCPUs (AMD EPYC).", "PBEsol relaxation of the crystal, in VASP (2 atoms): 34 s on 16 vCPUs (AMD EPYC).", "PBEsol relaxations along the path, in VASP (2 atoms): 1,309 s on 16 vCPUs (AMD EPYC).", "RPBE relaxation of the crystal, in VASP (2 atoms): 53 s on 16 vCPUs (AMD EPYC).", "RPBE relaxations along the path, in VASP (2 atoms): 1,370 s on 16 vCPUs (AMD EPYC)."]}